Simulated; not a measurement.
{"material": "Pnma Sb₂Se₃(100) on Cmc2₁ SrBi₂Ta₂O₉(100)", "family": "junctions of semiconductors and insulators", "design": {"substrate": "SrBi2Ta2O9", "film": "Sb2Se3", "fit": 1}, "method": "One abrupt interface between two stoichiometric slabs in vacuum, at 0 K, with the film strained to the substrate. Indices are on the axes of each space group's standard setting. Each crystal was relaxed beforehand in r²SCAN+rVV10 in VASP. The learned potential PET-MAD ranked its faces and endings, and with D3 chose the arrangement, and but for magnetic metals and some other magnets set the film's thinning and inner displacements and each slab's far face, which DFT holds as they are. r²SCAN+rVV10 in our DFT code (PAW, 480 eV, dipole correction) relaxed up to 6 Å on each side of the interface, and the same atoms of each slab alone, for up to three pairs of endings. The values are those of the pair with the highest work of separation less the cost of its two cuts, which is the potential's less what the bare slabs gain in DFT. Band edges are those of the unstrained bulk crystals in HSE06, plus any spin–orbit shift from r²SCAN in VASP, lined up by the atoms' potentials in each slab's middle, and followed to the interface along any field there.", "check_against_measurements": {"summary": "The valence offsets were compared with published measurements on 103 pairs, whatever face was measured, and the conduction offsets on 40, many of them derived from measured gaps. They were 0.91 and 0.93 eV off (root mean square). Half of the valence offsets were within 0.38 eV, but 19 missed by over 1 eV, and the worst by 3.9 eV. Sorted afterwards, those with a face that is said to be made neutral by a partly filled plane, or with a warning of a field, did no better than predicting no change, and those with a gap of over 6 eV were about 1.2 eV off. The work and the dipole are unchecked. About a fifth of the library was added after this comparison: most of its magnets, ordered alloys and semimetals, every crystal of over 24 atoms, and those with Pr, Nd or a noble gas.", "properties": {"valence offset": {"bar": "missed, with a mean error in a change of 0.92 eV, against a bar of 0.35 and 1.76 for predicting no change", "least_change_taken_as_resolved": "0.95 eV"}, "conduction offset": {"bar": "missed, with a mean error in a change of 0.70 eV, against a bar of 0.35 and 1.42 for predicting no change", "least_change_taken_as_resolved": "0.95 eV"}}}, "known_limit": "Our DFT code often warns that a k-mesh, which is shifted off Γ, lacks the crystal's symmetry. For 107 bulk crystals with that warning, the HSE06 gaps were within 0.1 eV of VASP's. Its effect on the slabs is untested.", "warnings": ["Only those faces of SrBi₂Ta₂O₉ that have small cells were tried, so it may have one of lower energy.", "Nothing tests how far the two crystals would react in time, or whether this interface could be grown. Other faces, endings or oxygen contents can give very different values."], "caution": "Some of these results are doubtful; see the notes after them.", "substrate": {"formula": "SrBi2Ta2O9", "space_group": "Cmc2_1", "lattice_lengths_A": [24.755, 5.533, 5.518], "face": "(100)", "cells_in_the_ending": 1, "outer_planes_before_relaxing": "O₂, Bi₂ at 1.3 Å, O₂ at 2.3 Å (the cut goes through a plane of O₄, and leaves it partly filled, with O₂)", "on_the_relaxed_bare_face": "each element's outermost atom lies at a depth of 0.0 Å for O, 0.9 Å for Bi, 4.3 Å for Ta and 6.4 Å for Sr", "hse06_gap_eV": 3.74, "r2scan_rvv10_gap_without_spin_orbit_coupling_eV": 2.9, "spin_orbit_coupling_included": true, "bare_ionisation_energy_eV": 7.9, "bare_electron_affinity_eV": 4.17}, "film": {"formula": "Sb2Se3", "space_group": "Pnma", "lattice_lengths_A": [11.993, 3.991, 11.636], "face": "(100)", "cells_in_the_ending": 1, "outer_planes_before_relaxing": "Se, SbSe at 0.9 Å, SbSe at 2.0 Å, SbSe at 3.0 Å", "on_the_relaxed_bare_face": "each element's outermost atom lies at a depth of 0.0 Å for Se and 0.9 Å for Sb", "note": "The lattice lengths are the unstrained crystal's, and the bare levels the strained film's.", "hse06_gap_eV": 1.34, "r2scan_rvv10_gap_without_spin_orbit_coupling_eV": 1.12, "spin_orbit_coupling_included": true, "bare_ionisation_energy_eV": 5.45, "bare_electron_affinity_eV": 4.11}, "fit": "2 cells of Sb₂Se₃(100) on 3 of SrBi₂Ta₂O₉(100), with [010] along [01-1], in 91.6 Å² and 248 atoms; the film is strained by +0.7% and −2.1% in the plane and +1.0% along its normal", "values": {"valence_offset_eV": 2.0, "conduction_offset_eV": -0.4, "work_of_separation_J_per_m2": 0.38, "shortest_distance_across_A": 2.13, "interface_dipole_eV": -0.45, "alignment": "straddling (type I), with the lower conduction edge in Sb₂Se₃ and the higher valence edge in Sb₂Se₃"}, "standard_errors": {}, "definitions": {"valence_offset_eV": "The film's valence edge less the substrate's.", "conduction_offset_eV": "The film's conduction edge less the substrate's.", "work_of_separation_J_per_m2": "The energy to part the interface into two relaxed slabs, with the film still strained.", "shortest_distance_across_A": "The shortest distance between an atom of the substrate and one of the film.", "interface_dipole_eV": "How far joining raises the film's levels against the substrate's, from where a common vacuum level puts them."}, "search": ["the learned potential PET-MAD, with D3's dispersion, relaxed 32 placings, and has a work of separation of 0.39 J/m² for this one", "SrBi₂Ta₂O₉ ends, before relaxing and in one cell of its face, in O₂, Bi₂ at 1.3 Å, O₂ at 2.3 Å (the cut goes through a plane of O₄, and leaves it partly filled, with O₂)", "Sb₂Se₃ ends, before relaxing and in one cell of its face, in Se, SbSe at 0.9 Å, SbSe at 2.0 Å, SbSe at 3.0 Å"], "other_endings": [], "bonding": "shortest distance across 2.13 Å (Sb–O, the film's atom first); contacts within 1.17 times their covalent radii and 0.7 Å of both atoms' shortest: Sb–O 1.1 per nm² at 2.13 Å, Se–Bi 2.2 per nm² at 2.77–2.98 Å", "structure": {"cell_A": [[5.518, 5.533, 0.0], [-11.036, 5.533, 0.0], [0.0, 0.0, 64.0]], "symbols": "O O Bi Bi O O Ta Ta O O O O Sr Sr O O O O O O Ta Ta O O Bi Bi O O O O Bi Bi O O Ta Ta O O O O Sr Sr O O O O Ta Ta O O O O Bi Bi O O O O Bi Bi O O Ta Ta O O O O Sr Sr O O O O O O Ta Ta O O Bi Bi O O O O Bi Bi O O Ta Ta O O O O Sr Sr O O O O Ta Ta O O O O Bi Bi O O O O Bi Bi O O Ta Ta O O O O Sr Sr O O O O O O Ta Ta O O Bi Bi O O O O Bi Bi O O Ta Ta O O O O Sr Sr O O O O Ta Ta O O O O Bi Bi O O Se Sb Se Se Sb Sb Se Se Sb Se Se Sb Se Se Sb Sb Se Se Sb Se Se Sb Se Se Sb Sb Se Se Sb Se Se Sb Se Se Sb Sb Se Se Sb Se Se Sb Se Se Sb Sb Se Se Sb Se Se Sb Se Se Sb Sb Se Se Sb Se Se Sb Se Se Sb Sb Se Se Sb Se Se Sb Se Se Sb Sb Se Se Sb Se", "substrate_atoms": 168, "positions_from_the_learned_potential_A": [[-4.12, 5.88, 6.89], [-6.88, 5.21, 6.89], [-0.22, 6.48, 8.0], [-8.5, 4.6, 7.99], [-2.65, 6.31, 9.3], [-5.4, 10.29, 9.3], [-2.68, 6.89, 11.1], [-5.44, 9.71, 11.1], [-1.22, 8.24, 11.04], [-3.99, 8.35, 11.05], [-4.07, 5.57, 11.56], [-6.83, 5.49, 11.56], [-8.24, 4.14, 13.18], [-5.48, 6.92, 13.18], [-5.39, 9.46, 13.18], [-2.63, 7.14, 13.18], [-6.87, 5.45, 14.89], [-4.11, 5.62, 14.89], [-3.91, 8.42, 15.28], [-1.15, 8.18, 15.28], [-5.44, 9.69, 15.28], [-2.69, 6.91, 15.28], [-5.37, 10.03, 17.13], [-2.61, 6.57, 17.13], [-8.49, 4.32, 18.12], [-0.21, 6.75, 18.12], [-4.22, 8.35, 19.34], [-1.46, 8.25, 19.34], [-6.98, 5.48, 19.4], [-4.22, 5.59, 19.4], [-5.73, 3.98, 20.61], [-2.97, 7.08, 20.61], [-2.61, 9.33, 21.61], [-5.37, 7.27, 21.61], [-8.2, 4.14, 23.46], [-5.44, 6.93, 23.46], [-6.67, 5.42, 23.46], [-3.91, 5.65, 23.46], [-4.11, 8.38, 23.84], [-1.35, 8.22, 23.84], [-2.73, 6.91, 25.56], [-5.48, 9.69, 25.56], [-5.39, 6.69, 25.56], [-8.15, 4.38, 25.56], [-1.32, 8.24, 27.24], [-4.09, 8.35, 27.25], [-5.45, 6.93, 27.6], [-8.19, 4.14, 27.67], [-3.97, 5.6, 27.65], [-6.73, 5.49, 27.6], [-5.45, 7.3, 29.49], [-2.6, 9.32, 29.49], [-3.72, 5.7, 31.1], [-1.22, 8.1, 31.04], [-1.65, 6.0, 31.16], [-3.62, 7.79, 31.55], [-9.64, 5.88, 6.89], [4.15, 5.21, 6.89], [-5.74, 6.48, 8.0], [2.54, 4.6, 7.99], [-8.16, 6.31, 9.3], [0.11, 4.76, 9.3], [-8.2, 6.89, 11.1], [0.07, 4.18, 11.1], [-6.74, 8.24, 11.04], [1.53, 2.82, 11.05], [-9.59, 5.57, 11.56], [4.2, 5.49, 11.56], [2.79, 4.14, 13.18], [0.03, 1.39, 13.18], [0.13, 3.92, 13.18], [-8.15, 7.14, 13.18], [4.17, 5.45, 14.89], [-9.63, 5.62, 14.89], [1.6, 2.88, 15.28], [-6.67, 8.18, 15.28], [0.07, 4.16, 15.28], [-8.2, 6.91, 15.28], [0.15, 4.5, 17.13], [-8.12, 6.57, 17.13], [2.55, 4.32, 18.12], [-5.73, 6.75, 18.12], [1.3, 2.82, 19.34], [-6.98, 8.25, 19.34], [4.06, 5.48, 19.4], [-9.74, 5.59, 19.4], [-5.73, 9.52, 20.61], [-8.49, 7.08, 20.61], [2.91, 3.8, 21.61], [0.15, 1.73, 21.61], [2.83, 4.14, 23.46], [0.07, 1.39, 23.46], [4.36, 5.42, 23.46], [-9.43, 5.65, 23.46], [1.41, 2.85, 23.84], [-6.87, 8.22, 23.84], [-8.24, 6.91, 25.56], [0.03, 4.16, 25.56], [0.13, 1.16, 25.56], [2.89, 4.38, 25.56], [-6.83, 8.26, 27.21], [1.44, 2.82, 27.24], [0.09, 1.4, 27.69], [2.85, 4.14, 27.65], [-9.5, 5.6, 27.69], [4.3, 5.49, 27.66], [0.04, 1.88, 29.51], [2.92, 3.71, 29.48], [-8.25, 7.73, 31.0], [-5.03, 9.04, 30.63], [-6.57, 8.49, 31.93], [1.38, 3.38, 31.94], [1.39, 5.88, 6.89], [-1.36, 5.21, 6.89], [-0.22, 0.95, 8.0], [-2.98, 4.6, 7.99], [2.87, 6.31, 9.3], [-5.4, 4.76, 9.3], [-2.68, 1.35, 11.1], [-5.44, 4.18, 11.1], [-1.22, 2.71, 11.04], [-3.99, 2.82, 11.05], [1.44, 5.57, 11.56], [-1.31, 5.49, 11.56], [-2.73, 4.14, 13.18], [0.03, 6.92, 13.18], [-5.39, 3.92, 13.18], [-2.63, 1.61, 13.18], [-1.35, 5.45, 14.89], [1.41, 5.62, 14.89], [-3.91, 2.88, 15.28], [-1.15, 2.65, 15.28], [-5.44, 4.16, 15.28], [-2.69, 1.37, 15.28], [-5.37, 4.5, 17.13], [2.91, 6.57, 17.13], [-2.97, 4.32, 18.12], [-0.21, 1.22, 18.12], [-4.22, 2.82, 19.34], [-1.46, 2.71, 19.34], [-1.46, 5.48, 19.4], [1.3, 5.59, 19.4], [-0.21, 3.98, 20.61], [-2.97, 1.55, 20.61], [-2.61, 3.8, 21.61], [0.15, 7.27, 21.61], [-2.69, 4.14, 23.46], [0.07, 6.93, 23.46], [-1.15, 5.42, 23.46], [1.6, 5.65, 23.46], [-4.11, 2.85, 23.84], [-1.35, 2.68, 23.84], [-2.73, 1.37, 25.56], [-5.48, 4.16, 25.56], [0.13, 6.69, 25.56], [-2.63, 4.38, 25.56], [-1.33, 2.73, 27.24], [-4.08, 2.8, 27.18], [0.07, 6.93, 27.63], [-2.69, 4.13, 27.59], [1.54, 5.59, 27.65], [-1.22, 5.45, 27.66], [0.2, 7.32, 29.47], [-2.8, 3.69, 29.47], [-2.96, 1.87, 30.57], [-0.19, 3.84, 30.61], [-1.6, 2.88, 31.82], [-4.44, 2.55, 31.92], [1.56, 2.64, 57.11], [-6.87, 8.35, 56.23], [0.75, 6.22, 56.3], [-4.02, 8.24, 55.08], [0.27, 3.94, 55.05], [-1.07, 8.06, 54.08], [3.47, 3.5, 53.85], [-1.38, 5.61, 52.98], [-4.82, 9.06, 52.76], [-2.14, 9.13, 51.91], [0.63, 3.6, 50.97], [0.72, 6.26, 50.15], [-6.93, 8.4, 49.98], [-2.05, 6.27, 49.05], [1.75, 2.47, 48.81], [-2.32, 9.29, 48.01], [1.47, 5.5, 47.78], [-4.69, 8.9, 46.84], [-1.29, 5.51, 46.68], [-1.2, 8.16, 45.85], [1.55, 2.64, 44.89], [-6.81, 8.28, 44.09], [0.83, 6.13, 43.92], [-4.04, 8.26, 42.99], [0.43, 3.77, 42.74], [-1.03, 8.01, 41.96], [3.47, 3.5, 41.72], [-1.42, 5.63, 40.79], [-4.8, 9.02, 40.62], [-2.14, 9.13, 39.8], [0.6, 3.62, 38.91], [0.63, 6.38, 37.99], [-6.95, 8.42, 37.85], [-2.06, 6.17, 36.89], [1.43, 2.71, 36.67], [-8.23, 4.18, 36.18], [1.48, 5.42, 35.69], [-4.74, 9.02, 34.66], [-1.25, 5.43, 34.56], [-1.23, 8.12, 34.02], [4.32, 5.41, 57.11], [-9.63, 5.58, 56.23], [-2.01, 3.45, 56.3], [-6.78, 5.48, 55.08], [3.03, 6.71, 55.05], [-3.83, 5.3, 54.08], [0.71, 0.73, 53.85], [-4.14, 2.85, 52.98], [-7.57, 6.3, 52.76], [-4.9, 6.36, 51.91], [3.39, 6.36, 50.97], [-2.04, 3.49, 50.15], [-9.69, 5.64, 49.98], [-4.81, 3.5, 49.05], [4.5, 5.23, 48.81], [-5.08, 6.53, 48.01], [-1.29, 2.73, 47.78], [-7.45, 6.13, 46.84], [-4.05, 2.75, 46.68], [-3.96, 5.4, 45.85], [4.31, 5.4, 44.89], [-9.57, 5.51, 44.09], [-1.93, 3.36, 43.92], [-6.8, 5.49, 42.99], [3.19, 6.54, 42.74], [-3.79, 5.24, 41.96], [0.71, 0.73, 41.72], [-4.17, 2.87, 40.79], [-7.56, 6.25, 40.62], [-4.9, 6.36, 39.8], [3.32, 6.35, 38.87], [-2.26, 3.55, 37.99], [-9.77, 5.67, 37.88], [-4.71, 3.4, 36.85], [4.37, 5.34, 36.71], [-5.54, 6.96, 36.11], [-1.23, 2.67, 35.73], [-7.58, 6.2, 34.61], [-4.11, 2.7, 34.01], [-3.96, 5.36, 33.84]], "relaxed_positions_A": [[-4.12, 5.88, 6.89], [-6.88, 5.21, 6.89], [-0.22, 6.48, 8.0], [-8.5, 4.6, 7.99], [-2.65, 6.31, 9.3], [-5.4, 10.29, 9.3], [-2.68, 6.89, 11.1], [-5.44, 9.71, 11.1], [-1.22, 8.24, 11.04], [-3.99, 8.35, 11.05], [-4.07, 5.57, 11.56], [-6.83, 5.49, 11.56], [-8.24, 4.14, 13.18], [-5.48, 6.92, 13.18], [-5.39, 9.46, 13.18], [-2.63, 7.14, 13.18], [-6.87, 5.45, 14.89], [-4.11, 5.62, 14.89], [-3.91, 8.42, 15.28], [-1.15, 8.18, 15.28], [-5.44, 9.69, 15.28], [-2.69, 6.91, 15.28], [-5.37, 10.03, 17.13], [-2.61, 6.57, 17.13], [-8.49, 4.32, 18.12], [-0.21, 6.75, 18.12], [-4.22, 8.35, 19.34], [-1.46, 8.25, 19.34], [-6.98, 5.48, 19.4], [-4.22, 5.59, 19.4], [-5.73, 3.98, 20.61], [-2.97, 7.08, 20.61], [-2.61, 9.33, 21.61], [-5.37, 7.27, 21.61], [-8.2, 4.14, 23.46], [-5.44, 6.93, 23.46], [-6.67, 5.42, 23.46], [-3.91, 5.65, 23.46], [-4.11, 8.38, 23.84], [-1.35, 8.22, 23.84], [-2.73, 6.91, 25.56], [-5.48, 9.69, 25.56], [-5.39, 6.69, 25.56], [-8.15, 4.38, 25.56], [-1.32, 8.24, 27.24], [-4.09, 8.36, 27.25], [-5.45, 6.93, 27.61], [-8.19, 4.14, 27.68], [-3.97, 5.6, 27.65], [-6.73, 5.48, 27.61], [-5.44, 7.32, 29.49], [-2.63, 9.31, 29.49], [-3.73, 5.73, 31.09], [-1.21, 8.12, 31.03], [-1.66, 6.03, 31.11], [-3.62, 7.8, 31.57], [-9.64, 5.88, 6.89], [4.15, 5.21, 6.89], [-5.74, 6.48, 8.0], [2.54, 4.6, 7.99], [-8.16, 6.31, 9.3], [0.11, 4.76, 9.3], [-8.2, 6.89, 11.1], [0.07, 4.18, 11.1], [-6.74, 8.24, 11.04], [1.53, 2.82, 11.05], [-9.59, 5.57, 11.56], [4.2, 5.49, 11.56], [2.79, 4.14, 13.18], [0.03, 1.39, 13.18], [0.13, 3.92, 13.18], [-8.15, 7.14, 13.18], [4.17, 5.45, 14.89], [-9.63, 5.62, 14.89], [1.6, 2.88, 15.28], [-6.67, 8.18, 15.28], [0.07, 4.16, 15.28], [-8.2, 6.91, 15.28], [0.15, 4.5, 17.13], [-8.12, 6.57, 17.13], [2.55, 4.32, 18.12], [-5.73, 6.75, 18.12], [1.3, 2.82, 19.34], [-6.98, 8.25, 19.34], [4.06, 5.48, 19.4], [-9.74, 5.59, 19.4], [-5.73, 9.52, 20.61], [-8.49, 7.08, 20.61], [2.91, 3.8, 21.61], [0.15, 1.73, 21.61], [2.83, 4.14, 23.46], [0.07, 1.39, 23.46], [4.36, 5.42, 23.46], [-9.43, 5.65, 23.46], [1.41, 2.85, 23.84], [-6.87, 8.22, 23.84], [-8.24, 6.91, 25.56], [0.03, 4.16, 25.56], [0.13, 1.16, 25.56], [2.89, 4.38, 25.56], [-6.83, 8.26, 27.21], [1.44, 2.82, 27.25], [0.09, 1.41, 27.69], [2.85, 4.14, 27.65], [-9.5, 5.6, 27.69], [4.3, 5.48, 27.67], [0.03, 1.89, 29.51], [2.91, 3.71, 29.49], [-8.25, 7.71, 30.99], [-5.03, 9.05, 30.66], [-6.58, 8.46, 31.93], [1.37, 3.33, 31.94], [1.39, 5.88, 6.89], [-1.36, 5.21, 6.89], [-0.22, 0.95, 8.0], [-2.98, 4.6, 7.99], [2.87, 6.31, 9.3], [-5.4, 4.76, 9.3], [-2.68, 1.35, 11.1], [-5.44, 4.18, 11.1], [-1.22, 2.71, 11.04], [-3.99, 2.82, 11.05], [1.44, 5.57, 11.56], [-1.31, 5.49, 11.56], [-2.73, 4.14, 13.18], [0.03, 6.92, 13.18], [-5.39, 3.92, 13.18], [-2.63, 1.61, 13.18], [-1.35, 5.45, 14.89], [1.41, 5.62, 14.89], [-3.91, 2.88, 15.28], [-1.15, 2.65, 15.28], [-5.44, 4.16, 15.28], [-2.69, 1.37, 15.28], [-5.37, 4.5, 17.13], [2.91, 6.57, 17.13], [-2.97, 4.32, 18.12], [-0.21, 1.22, 18.12], [-4.22, 2.82, 19.34], [-1.46, 2.71, 19.34], [-1.46, 5.48, 19.4], [1.3, 5.59, 19.4], [-0.21, 3.98, 20.61], [-2.97, 1.55, 20.61], [-2.61, 3.8, 21.61], [0.15, 7.27, 21.61], [-2.69, 4.14, 23.46], [0.07, 6.93, 23.46], [-1.15, 5.42, 23.46], [1.6, 5.65, 23.46], [-4.11, 2.85, 23.84], [-1.35, 2.68, 23.84], [-2.73, 1.37, 25.56], [-5.48, 4.16, 25.56], [0.13, 6.69, 25.56], [-2.63, 4.38, 25.56], [-1.33, 2.73, 27.24], [-4.08, 2.81, 27.18], [0.08, 6.93, 27.63], [-2.69, 4.13, 27.59], [1.55, 5.59, 27.65], [-1.22, 5.46, 27.67], [0.21, 7.32, 29.46], [-2.8, 3.68, 29.47], [-2.97, 1.87, 30.59], [-0.19, 3.83, 30.63], [-1.62, 2.9, 31.82], [-4.45, 2.54, 31.93], [1.57, 2.6, 57.11], [-6.87, 8.3, 56.23], [0.76, 6.18, 56.3], [-4.01, 8.2, 55.09], [0.27, 3.9, 55.05], [-1.06, 8.02, 54.08], [3.48, 3.46, 53.85], [-1.38, 5.57, 52.98], [-4.81, 9.02, 52.76], [-2.13, 9.09, 51.91], [0.64, 3.55, 50.97], [0.73, 6.22, 50.16], [-6.92, 8.36, 49.98], [-2.04, 6.23, 49.05], [1.75, 2.42, 48.81], [-2.31, 9.25, 48.01], [1.48, 5.46, 47.78], [-4.68, 8.86, 46.84], [-1.28, 5.47, 46.68], [-1.2, 8.12, 45.85], [1.56, 2.59, 44.89], [-6.8, 8.24, 44.1], [0.84, 6.09, 43.92], [-4.04, 8.22, 42.99], [0.44, 3.73, 42.74], [-1.02, 7.97, 41.96], [3.48, 3.46, 41.72], [-1.41, 5.59, 40.79], [-4.79, 8.98, 40.62], [-2.13, 9.09, 39.8], [0.62, 3.59, 38.92], [0.64, 6.38, 38.03], [-6.94, 8.4, 37.87], [-2.04, 6.16, 36.89], [1.43, 2.71, 36.67], [-8.23, 4.18, 36.17], [1.48, 5.42, 35.73], [-4.76, 9.02, 34.65], [-1.23, 5.42, 34.56], [-1.24, 8.11, 34.01], [4.33, 5.37, 57.11], [-9.62, 5.54, 56.23], [-2.0, 3.41, 56.3], [-6.77, 5.44, 55.09], [3.03, 6.67, 55.05], [-3.82, 5.26, 54.08], [0.72, 0.69, 53.85], [-4.13, 2.8, 52.98], [-7.57, 6.25, 52.76], [-4.89, 6.32, 51.91], [3.4, 6.32, 50.97], [-2.03, 3.45, 50.16], [-9.68, 5.59, 49.98], [-4.8, 3.46, 49.05], [4.51, 5.19, 48.81], [-5.07, 6.48, 48.01], [-1.28, 2.69, 47.78], [-7.44, 6.09, 46.84], [-4.04, 2.71, 46.68], [-3.95, 5.35, 45.85], [4.32, 5.36, 44.89], [-9.56, 5.47, 44.1], [-1.92, 3.32, 43.92], [-6.79, 5.45, 42.99], [3.2, 6.5, 42.74], [-3.78, 5.2, 41.96], [0.72, 0.69, 41.72], [-4.17, 2.83, 40.79], [-7.55, 6.21, 40.62], [-4.89, 6.32, 39.8], [3.33, 6.33, 38.89], [-2.24, 3.55, 38.03], [-9.76, 5.66, 37.89], [-4.69, 3.37, 36.83], [4.38, 5.33, 36.74], [-5.54, 6.95, 36.1], [-1.22, 2.65, 35.76], [-7.59, 6.2, 34.59], [-4.12, 2.71, 34.02], [-3.96, 5.35, 33.83]], "largest_force_eV_per_A": 0.042}, "notes_on_the_results": {"warnings": ["SrBi₂Ta₂O₉'s bare levels, and so the dipole, are those of its partly filled plane, and may be far from a real surface's. So may the line-up, where the crystals hardly bond.", "The joined cell has rearranged, moving an atom of O in SrBi₂Ta₂O₉ by 2.3 Å, and another search could end elsewhere.", "Alone, the slab of SrBi₂Ta₂O₉ has rearranged, moving an atom of O by 2.5 Å, much as in the joined cell. Its bare levels are that slab's, and the work is measured against it."]}, "run_times": ["structure search with the learned potential PET-MAD and D3 (248 atoms): 810 s on 16 vCPUs (Intel Xeon).", "r²SCAN+rVV10 potentials and edges of a bulk crystal in our DFT code, 2 runs (20 to 28 atoms): 16 to 27 s each on 16 vCPUs (AMD EPYC).", "HSE06 band edges of a bulk crystal in our DFT code (28 atoms): 33 s on 60 vCPUs (AMD EPYC).", "HSE06 band edges of a bulk crystal in our DFT code (20 atoms): 43 s on 16 vCPUs (AMD EPYC).", "r²SCAN+rVV10 relaxation of a slab in our DFT code, 3 runs (80 to 248 atoms): 65 to 1,482 s each on 16 vCPUs (AMD EPYC, Intel Xeon).", "r²SCAN+rVV10 single point of a slab in our DFT code (248 atoms): 331 s on 60 vCPUs (Intel Xeon).", "r²SCAN+rVV10 single point of a slab in our DFT code, 2 runs (80 to 168 atoms): 81 to 128 s each on 16 vCPUs (AMD EPYC)."]}